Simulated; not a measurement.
{"material": "C2/m CuAl(001) on P4/nmm CaHCl(001)", "family": "metals on semiconductors and insulators", "design": {"substrate": "CaHCl", "film": "CuAl", "fit": 1}, "method": "One abrupt interface between two stoichiometric slabs in vacuum, at 0 K, with the film strained to the substrate. Indices are on the axes of each space group's standard setting. Each crystal was relaxed beforehand in r²SCAN+rVV10 in VASP. The learned potential PET-MAD ranked its faces and endings, and with D3 chose the arrangement, and but for magnetic metals and some other magnets set the film's thinning and inner displacements and each slab's far face, which DFT holds as they are. r²SCAN+rVV10 in our DFT code (PAW, 480 eV, dipole correction) relaxed up to 6 Å on each side of the interface, and the same atoms of each slab alone, for up to three pairs of endings. The values are those of the pair with the highest work of separation less the cost of its two cuts, which is the potential's less what the bare slabs gain in DFT. Band edges are those of the unstrained bulk crystals in HSE06, plus any spin–orbit shift from r²SCAN in VASP, lined up by the atoms' potentials in each slab's middle, and followed to the interface along any field there.", "check_against_measurements": {"summary": "The barriers were compared with published measurements on 249 pairs, whatever face was measured and with a pair's two barriers related by its measured gap, and were 0.45 eV off for electrons and 0.53 for holes (root mean square), with the largest misses on wide gaps. Their differences between two substrates under one metal beat predicting none, though for electrons only narrowly without the gaps of over 5 eV, but those between two metals on one substrate didn't: they were 0.44 eV off against 0.38, though 70% of those measured at 0.2 eV or more had the right sign. The works were compared with those of 62 pairs, mostly from liquid drops on ceramics or glass and then raised by 28% (the median by which the solid metals' calculated surface energies exceed their liquids' measured surface tensions), and were 0.76 J/m² too high on average, most of all on nitrides, SiC and diamond, and their differences were worse than predicting none (1.04 against 0.54 J/m²). The dipole is unchecked. Where two metals' barriers were calculated to differ by 0.65 eV or more, the measured difference was typically a third of that, so a ranking of metals is the calculation's, and may not hold in real contacts. The 25 electron barriers that were calculated at 0.6 eV or less, with 1.5 eV or more for holes, were 0.5 eV too low on average. About a fifth of the library was added after this comparison: most of its magnets, ordered alloys and semimetals, every crystal of over 24 atoms, and those with Pr, Nd or a noble gas. Eleven electron barriers with those metals, seven of them Cr's, were then 0.77 eV off, or 0.43 without Cr on BN, which was 2.2 eV too low. Three more were stopped unfinished.", "properties": {"electron barrier": {"bar": "missed, with an error in a change of substrate of 0.63 eV, against a bar of 0.40 and 1.31 for predicting no change", "least_change_taken_as_resolved": "0.65 eV"}, "hole barrier": {"bar": "missed, with an error in a change of substrate of 0.80 eV, against a bar of 0.40 and 1.71 for predicting no change", "least_change_taken_as_resolved": "0.8 eV"}}, "failed": {"a barrier's change between two metals on one substrate": "an error of 0.44 eV, against a bar of 0.40 and 0.38 for predicting no change", "work of separation": "an error in a change of 1.04 J/m², against a bar of 0.45 and 0.54 for predicting no change"}}, "known_limit": "Against measurements of liquid metals on crystals with a gap, this method's works of separation did worse than predicting no change. They are those of ideal, clean faces, and can be many times the measured ones, above all on diamond, SiC and nitrides.", "warnings": ["Nothing tests how far the two crystals would react in time, or whether this interface could be grown. Other faces, endings or oxygen contents can give very different values."], "substrate": {"formula": "CaHCl", "space_group": "P4/nmm", "lattice_lengths_A": [3.808, 3.808, 6.808], "face": "(001)", "cells_in_the_ending": 1, "outer_planes_before_relaxing": "Cl, Ca at 1.1 Å, H₂ at 2.4 Å", "on_the_relaxed_bare_face": "each element's outermost atom lies at a depth of 0.0 Å for Cl, 1.1 Å for Ca and 2.5 Å for H", "hse06_gap_eV": 4.92, "r2scan_rvv10_gap_without_spin_orbit_coupling_eV": 4.17, "spin_orbit_coupling_included": false, "bare_ionisation_energy_eV": 7.11, "bare_electron_affinity_eV": 2.19}, "film": {"formula": "CuAl", "space_group": "C2/m", "lattice_lengths_A": [11.932, 4.062, 6.834], "face": "(001)", "cells_in_the_ending": 1, "outer_planes_before_relaxing": "Cu₂, Al₂ at 1.4 Å, Al at 1.7 Å, Cu₂ at 3.0 Å", "on_the_relaxed_bare_face": "each element's outermost atom lies at a depth of 0.0 Å for Cu and 1.1 Å for Al", "note": "The lattice lengths are the unstrained crystal's, and the bare levels the strained film's.", "bare_work_function_eV": 4.45}, "fit": "3 cells of CuAl(001) on 5 of CaHCl(001), with [130] along [120], in 72.5 Å² and 180 atoms; the film is strained by +0.9% and −1.2% in the plane and +0.1% along its normal", "values": {"electron_barrier_eV": 1.26, "hole_barrier_eV": 3.66, "work_of_separation_J_per_m2": 0.41, "shortest_distance_across_A": 2.48, "interface_dipole_eV": 1.0}, "standard_errors": {}, "definitions": {"electron_barrier_eV": "The substrate's conduction edge less the Fermi level.", "hole_barrier_eV": "The Fermi level less the substrate's valence edge.", "work_of_separation_J_per_m2": "The energy to part the interface into two relaxed slabs, with the film still strained.", "shortest_distance_across_A": "The shortest distance between an atom of the substrate and one of the film.", "interface_dipole_eV": "How far joining raises the film's levels against the substrate's, from where a common vacuum level puts them."}, "search": ["the learned potential PET-MAD, with D3's dispersion, relaxed 48 placings of 3 pairs of endings, and has a work of separation of 0.48 J/m² for this one", "CaHCl ends, before relaxing and in one cell of its face, in Cl, Ca at 1.1 Å, H₂ at 2.4 Å", "CuAl ends, before relaxing and in one cell of its face, in Cu₂, Al₂ at 1.4 Å, Al at 1.7 Å, Cu₂ at 3.0 Å"], "other_endings": ["in the same DFT with CuAl ending in Cu₂, CuAl₂ at 1.3 Å, Cu₂ at 2.7 Å, which ranks 0.14 J/m² behind: electron barrier 1.76 eV, hole barrier 3.16 eV, dipole +0.86 eV and work of separation 0.40 J/m², with a bare work function of 4.81 eV for CuAl and Cu–Cl nearest across (its joined cell's furthest atom, of Cu, moved 0.22 Å)", "in the same DFT with CuAl ending in CuAl₂, Cu₂ at 1.3 Å, Al₂ at 2.7 Å, which ranks 0.17 J/m² behind: electron barrier 1.21 eV, hole barrier 3.71 eV, dipole +0.57 eV and work of separation 0.25 J/m², with a bare work function of 3.97 eV for CuAl and Al–Cl nearest across (its joined cell's furthest atom, of Al, moved 0.24 Å)"], "bonding": "shortest distance across 2.48 Å (Cu–Cl, the film's atom first); contacts within 1.17 times their covalent radii and 0.7 Å of both atoms' shortest: Cu–Cl 5.5 per nm² at 2.48–2.67 Å", "structure": {"cell_A": [[3.808, 7.615, 0.0], [-7.615, 3.808, 0.0], [0.0, 0.0, 50.4]], "symbols": "Cl Ca H H Ca Cl Cl Ca H H Ca Cl Cl Ca H H Ca Cl Cl Ca H H Ca Cl Cl Ca H H Ca Cl Cl Ca H H Ca Cl Cl Ca H H Ca Cl Cl Ca H H Ca Cl Cl Ca H H Ca Cl Cl Ca H H Ca Cl Cl Ca H H Ca Cl Cl Ca H H Ca Cl Cl Ca H H Ca Cl Cl Ca H H Ca Cl Cl Ca H H Ca Cl Al Cu Al Cu Cu Al Al Al Cu Cu Al Cu Al Cu Cu Al Al Al Cu Cu Al Cu Al Cu Cu Al Al Al Cu Cu Al Cu Al Cu Cu Al Al Al Cu Cu Al Cu Al Cu Cu Al Al Al Cu Cu Al Cu Al Cu Cu Al Al Al Cu Cu Al Cu Al Cu Cu Al Al Al Cu Cu Al Cu Al Cu Cu Al Al Al Cu Cu Al Cu Al Cu Cu Al Al Al Cu Cu", "substrate_atoms": 90, "positions_from_the_learned_potential_A": [[-1.9, 3.81, 7.17], [-3.81, 5.71, 8.32], [-3.81, 3.81, 9.63], [-1.91, 5.71, 9.63], [-1.91, 3.81, 10.94], [-3.81, 5.71, 12.0], [-1.9, 3.81, 14.05], [-3.81, 5.71, 15.11], [-3.81, 3.81, 16.43], [-1.9, 5.71, 16.43], [-1.9, 3.81, 17.75], [-3.81, 5.71, 18.81], [-1.9, 3.81, 20.85], [-3.81, 5.71, 21.88], [-3.8, 3.82, 23.24], [-1.91, 5.7, 23.26], [-1.9, 3.8, 24.59], [-3.93, 5.74, 25.6], [-1.9, 7.62, 7.17], [-3.81, 9.52, 8.32], [-3.81, 7.62, 9.63], [-1.91, 9.52, 9.63], [-1.91, 7.62, 10.94], [-3.81, 9.52, 12.0], [-1.9, 7.62, 14.05], [-3.81, 9.52, 15.11], [-3.81, 7.62, 16.43], [-1.9, 9.52, 16.43], [-1.9, 7.62, 17.75], [-3.81, 9.52, 18.81], [-1.9, 7.62, 20.85], [-3.81, 9.52, 21.88], [-3.8, 7.6, 23.21], [-1.89, 9.52, 23.21], [-1.89, 7.61, 24.52], [-3.74, 9.48, 25.52], [-5.71, 3.81, 7.17], [0.0, 1.91, 8.32], [-0.0, 0.0, 9.63], [-5.71, 5.71, 9.63], [-5.71, 3.81, 10.94], [0.0, 1.9, 12.0], [-5.71, 3.81, 14.05], [0.0, 1.9, 15.11], [0.0, 0.0, 16.43], [-5.71, 5.71, 16.43], [-5.71, 3.81, 17.75], [0.0, 1.9, 18.81], [-5.71, 3.81, 20.85], [-0.01, 1.91, 21.88], [3.8, 7.61, 23.2], [-5.73, 5.72, 23.2], [-5.72, 3.82, 24.48], [-0.03, 1.85, 25.59], [1.91, 3.81, 7.17], [0.0, 5.71, 8.32], [-0.0, 3.81, 9.63], [1.9, 5.71, 9.63], [1.9, 3.81, 10.94], [-0.0, 5.71, 12.0], [1.9, 3.81, 14.05], [-0.0, 5.71, 15.11], [0.0, 3.81, 16.43], [1.9, 5.71, 16.43], [1.9, 3.81, 17.75], [-0.0, 5.71, 18.81], [1.9, 3.81, 20.85], [-0.0, 5.71, 21.89], [-0.02, 3.81, 23.23], [1.91, 5.72, 23.2], [1.89, 3.83, 24.5], [0.1, 5.75, 25.6], [1.91, 7.62, 7.17], [-3.81, 1.91, 8.32], [-0.0, 7.62, 9.63], [-1.91, 1.91, 9.63], [1.9, 7.62, 10.94], [0.0, 9.52, 12.0], [1.9, 7.62, 14.05], [0.0, 9.52, 15.11], [0.0, 7.62, 16.43], [-1.9, 1.9, 16.43], [1.9, 7.62, 17.75], [0.0, 9.52, 18.81], [1.9, 7.62, 20.85], [-3.8, 1.91, 21.88], [0.0, 7.63, 23.22], [-1.92, 1.92, 23.23], [1.91, 7.63, 24.52], [-3.84, 1.95, 25.63], [1.99, 4.3, 43.23], [-6.32, 5.76, 43.2], [-1.93, 7.22, 43.06], [-4.21, 6.46, 42.07], [-3.37, 8.85, 42.0], [-6.43, 5.72, 40.72], [-5.13, 8.27, 40.48], [-2.61, 6.99, 40.22], [0.68, 3.86, 39.02], [-4.76, 6.27, 38.97], [-1.91, 9.34, 37.72], [-2.65, 6.98, 37.7], [-4.67, 8.42, 37.67], [0.72, 3.87, 36.42], [-4.7, 6.3, 36.34], [-2.7, 6.95, 35.12], [-6.5, 5.7, 34.89], [-5.22, 8.25, 34.66], [-3.21, 8.9, 33.44], [-1.03, 7.53, 33.35], [-3.26, 6.77, 32.1], [-5.26, 8.22, 32.08], [-6.0, 5.86, 32.06], [-3.19, 8.91, 30.82], [-1.01, 7.53, 30.83], [-5.37, 8.18, 29.47], [-2.61, 7.01, 29.16], [-6.54, 5.66, 29.12], [-4.54, 6.33, 27.98], [-3.62, 8.77, 27.9], [-4.35, 4.3, 43.23], [-1.25, 9.56, 43.2], [-0.66, 3.41, 43.06], [-2.94, 2.65, 42.07], [-2.1, 5.04, 42.0], [-1.35, 9.53, 40.72], [-3.87, 4.46, 40.48], [-1.34, 3.18, 40.22], [-5.67, 3.86, 39.02], [-3.49, 2.47, 38.97], [-0.64, 5.53, 37.72], [-1.38, 3.17, 37.7], [-3.4, 4.62, 37.67], [-5.62, 3.87, 36.42], [-3.44, 2.5, 36.34], [-1.43, 3.14, 35.12], [-1.42, 9.51, 34.89], [-3.95, 4.45, 34.66], [-1.94, 5.09, 33.44], [0.24, 3.72, 33.35], [-1.99, 2.96, 32.1], [-3.99, 4.41, 32.1], [-0.92, 9.67, 32.06], [-1.92, 5.1, 30.83], [0.28, 3.72, 30.81], [-4.1, 4.37, 29.53], [-1.34, 3.16, 29.16], [-1.49, 9.5, 29.1], [-3.28, 2.55, 27.95], [-2.32, 4.95, 28.0], [0.72, 8.1, 43.23], [0.02, 5.76, 43.2], [-3.2, 11.03, 43.06], [2.13, 6.46, 42.07], [-0.83, 1.24, 42.0], [-0.08, 5.72, 40.72], [1.21, 8.27, 40.48], [-3.88, 10.8, 40.22], [-0.59, 7.67, 39.02], [1.58, 6.27, 38.97], [0.63, 1.73, 37.72], [-3.92, 10.78, 37.7], [1.68, 8.42, 37.67], [-0.54, 7.68, 36.42], [1.64, 6.3, 36.34], [-3.97, 10.76, 35.12], [-0.15, 5.7, 34.89], [1.13, 8.25, 34.66], [-0.67, 1.28, 33.44], [-6.1, 3.72, 33.35], [3.08, 6.77, 32.1], [1.08, 8.22, 32.09], [0.34, 5.86, 32.06], [-0.65, 1.29, 30.81], [-6.08, 3.71, 30.83], [0.97, 8.23, 29.5], [-3.89, 10.79, 29.18], [-0.21, 5.68, 29.16], [1.77, 6.38, 28.02], [-1.07, 1.13, 27.9]], "relaxed_positions_A": [[-1.9, 3.81, 7.17], [-3.81, 5.71, 8.32], [-3.81, 3.81, 9.63], [-1.91, 5.71, 9.63], [-1.91, 3.81, 10.94], [-3.81, 5.71, 12.0], [-1.9, 3.81, 14.05], [-3.81, 5.71, 15.11], [-3.81, 3.81, 16.43], [-1.9, 5.71, 16.43], [-1.9, 3.81, 17.75], [-3.81, 5.71, 18.81], [-1.9, 3.81, 20.85], [-3.81, 5.71, 21.89], [-3.8, 3.82, 23.21], [-1.91, 5.71, 23.24], [-1.9, 3.8, 24.56], [-3.91, 5.74, 25.58], [-1.9, 7.62, 7.17], [-3.81, 9.52, 8.32], [-3.81, 7.62, 9.63], [-1.91, 9.52, 9.63], [-1.91, 7.62, 10.94], [-3.81, 9.52, 12.0], [-1.9, 7.62, 14.05], [-3.81, 9.52, 15.11], [-3.81, 7.62, 16.43], [-1.9, 9.52, 16.43], [-1.9, 7.62, 17.75], [-3.81, 9.52, 18.81], [-1.9, 7.62, 20.85], [-3.81, 9.52, 21.89], [-3.8, 7.61, 23.19], [-1.89, 9.52, 23.19], [-1.89, 7.61, 24.5], [-3.75, 9.48, 25.52], [-5.71, 3.81, 7.17], [0.0, 1.91, 8.32], [-0.0, 0.0, 9.63], [-5.71, 5.71, 9.63], [-5.71, 3.81, 10.94], [0.0, 1.9, 12.0], [-5.71, 3.81, 14.05], [0.0, 1.9, 15.11], [0.0, 0.0, 16.43], [-5.71, 5.71, 16.43], [-5.71, 3.81, 17.75], [0.0, 1.9, 18.81], [-5.71, 3.81, 20.85], [-0.01, 1.91, 21.9], [3.8, 7.61, 23.2], [-5.73, 5.72, 23.19], [-5.72, 3.82, 24.45], [-0.02, 1.87, 25.57], [1.91, 3.81, 7.17], [0.0, 5.71, 8.32], [-0.0, 3.81, 9.63], [1.9, 5.71, 9.63], [1.9, 3.81, 10.94], [0.0, 5.71, 12.0], [1.9, 3.81, 14.05], [0.0, 5.71, 15.11], [0.0, 3.81, 16.43], [1.9, 5.71, 16.43], [1.9, 3.81, 17.75], [0.0, 5.71, 18.81], [1.9, 3.81, 20.85], [0.0, 5.72, 21.91], [-0.02, 3.81, 23.22], [1.91, 5.72, 23.2], [1.89, 3.83, 24.48], [0.07, 5.74, 25.6], [1.91, 7.62, 7.17], [-3.81, 1.91, 8.32], [-0.0, 7.62, 9.63], [-1.91, 1.91, 9.63], [1.9, 7.62, 10.94], [0.0, 9.52, 12.0], [1.9, 7.62, 14.05], [0.0, 9.52, 15.11], [0.0, 7.62, 16.43], [-1.9, 1.9, 16.43], [1.9, 7.62, 17.75], [0.0, 9.52, 18.81], [1.9, 7.62, 20.85], [-3.8, 1.91, 21.89], [0.0, 7.64, 23.22], [-1.92, 1.92, 23.22], [1.9, 7.63, 24.53], [-3.85, 1.98, 25.62], [1.99, 4.28, 43.33], [-6.33, 5.74, 43.3], [-1.93, 7.21, 43.16], [-4.21, 6.45, 42.17], [-3.38, 8.84, 42.1], [-6.43, 5.71, 40.82], [-5.14, 8.25, 40.58], [-2.62, 6.98, 40.32], [0.68, 3.85, 39.13], [-4.77, 6.26, 39.07], [-1.91, 9.33, 37.83], [-2.65, 6.97, 37.8], [-4.67, 8.41, 37.77], [0.72, 3.86, 36.52], [-4.71, 6.29, 36.44], [-2.7, 6.94, 35.22], [-6.5, 5.69, 34.99], [-5.22, 8.24, 34.76], [-3.21, 8.89, 33.54], [-1.03, 7.52, 33.46], [-3.24, 6.77, 32.16], [-5.26, 8.22, 32.16], [-6.02, 5.85, 32.13], [-3.19, 8.9, 30.9], [-0.98, 7.53, 30.88], [-5.38, 8.18, 29.48], [-2.58, 7.02, 29.2], [-6.53, 5.64, 29.15], [-4.51, 6.33, 28.01], [-3.63, 8.77, 27.91], [-4.36, 4.28, 43.33], [-1.25, 9.55, 43.3], [-0.66, 3.4, 43.16], [-2.95, 2.64, 42.17], [-2.11, 5.03, 42.1], [-1.35, 9.52, 40.82], [-3.87, 4.45, 40.58], [-1.35, 3.17, 40.32], [-5.67, 3.85, 39.13], [-3.5, 2.46, 39.07], [-0.64, 5.52, 37.83], [-1.39, 3.16, 37.8], [-3.4, 4.6, 37.77], [-5.62, 3.86, 36.52], [-3.44, 2.49, 36.44], [-1.43, 3.13, 35.22], [-1.42, 9.49, 34.99], [-3.95, 4.43, 34.76], [-1.95, 5.08, 33.54], [0.24, 3.71, 33.46], [-1.96, 2.96, 32.16], [-3.99, 4.41, 32.18], [-0.94, 9.66, 32.15], [-1.92, 5.09, 30.9], [0.3, 3.71, 30.87], [-4.11, 4.34, 29.54], [-1.32, 3.15, 29.21], [-1.49, 9.49, 29.13], [-3.25, 2.54, 27.96], [-2.33, 4.94, 28.04], [0.72, 8.09, 43.33], [0.02, 5.74, 43.3], [-3.2, 11.02, 43.16], [2.13, 6.45, 42.17], [-0.84, 1.23, 42.1], [-0.08, 5.71, 40.82], [1.21, 8.25, 40.58], [-3.89, 10.79, 40.32], [-0.59, 7.66, 39.13], [1.58, 6.26, 39.07], [0.62, 1.72, 37.83], [-3.92, 10.77, 37.8], [1.68, 8.41, 37.77], [-0.55, 7.66, 36.52], [1.64, 6.29, 36.44], [-3.97, 10.75, 35.22], [-0.16, 5.69, 34.99], [1.12, 8.24, 34.76], [-0.68, 1.27, 33.54], [-6.11, 3.71, 33.46], [3.11, 6.77, 32.17], [1.09, 8.22, 32.17], [0.32, 5.85, 32.14], [-0.65, 1.28, 30.88], [-6.06, 3.71, 30.9], [0.97, 8.21, 29.51], [-3.87, 10.79, 29.23], [-0.21, 5.67, 29.18], [1.79, 6.39, 28.04], [-1.06, 1.11, 27.91]], "largest_force_eV_per_A": 0.047}, "run_times": ["structure search with the learned potential PET-MAD and D3 (180 atoms): 312 s on 16 vCPUs (AMD EPYC).", "r²SCAN+rVV10 potentials and edges of a bulk crystal in our DFT code (6 atoms): 4 s on 16 vCPUs (AMD EPYC).", "HSE06 band edges of a bulk crystal in our DFT code (6 atoms): 6 s on 16 vCPUs (AMD EPYC).", "r²SCAN+rVV10 relaxation of a slab in our DFT code, 7 runs (90 to 180 atoms): 28 to 545 s each on 16 vCPUs (AMD EPYC, Intel Xeon).", "r²SCAN+rVV10 single point of a slab in our DFT code, 7 runs (90 to 180 atoms): 80 to 416 s each on 16 vCPUs (AMD EPYC, Intel Xeon)."]}